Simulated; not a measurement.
{"film": "amorphous InGaZnO₄ of low density (5.24 g/cm³)", "defect": "one added Cl", "series": "Added Cl atoms in amorphous InGaZnO₄ of low density (5.24 g/cm³), from site to site", "method": "Plane-wave PAW DFT in our DFT code, at the one k-point (¼, ¼, ¼) and at the film's own fixed lattice. r²SCAN found the structures, with the middle of a smooth cutoff at 330 eV in the searches and then at 540 eV. HSE06, DD-PBE0 and HISS are single points at those structures, at 510 eV. DD-PBE0 has 1/ε∞ = 0.307 of exact exchange, by the film's calculated ε∞, and HISS is a double range-separated hybrid. An even number of electrons was relaxed without spin, and then tested for a lower magnetic state in r²SCAN, but not in the hybrids. \"HSE06, relaxed\" is no single point, but has each structure converged again in HSE06. At each charge DFT relaxed starting structures about the site. Where a first round of those gave a form of the wanted sort, with an even number of electrons, a learned potential proposed more. The lowest form of that sort was taken, which needn't be the lowest in the cell. Where hops were searched, it then settled, step by step, into any lower minimum that it reaches with its charge kept, either over less than 0.2 eV or, if that minimum is no hop away, by a way no higher than its lowest hop. The film wasn't annealed about it. Only the ion Cl⁻ was searched, between the film's atoms or in the place of an O that it pushes out. The first starts lay within about 3.5 Å of the chosen O, and were followed wherever they relaxed to. A hop moves the defect by over 1.5 Å, or changes which anions are bonded to each other. It keeps its charge all the way, and in r²SCAN has a barrier back of at least 0.15 eV. Ways on which the charge leaves for a band weren't aimed at, and don't count. A move of under 2.5 Å counts only if the ion both loses a metal and gains one. Changing places with an O was hardly searched. A hop may only cross the void that it's in, and leaving that can take several times as much, so the lowest doesn't show how mobile it is. A hop's barrier is r²SCAN's highest saddle over the start, with no zero-point energy or correction for images. Where it has several, those within 0.1 eV of that one were tested too, and some lower ones, as where its prefactor is large. Its rate adds the waiting time over any of them that lengthens the wait by a quarter or more in some method. An untested one may still be the slowest. A rate is along that one way, and counts no time in any minimum but the start. A hop's end may fall further. A single hop may be undone, so these aren't the activation energies of diffusion. Climbing-image nudged elastic bands (NEBs) ran towards the likeliest neighbouring minima. A saddle was sought at each hump, and any that converged was relaxed down both sides, until saddles, or NEBs with no hump, joined the two ends, or a few rounds had run. The lowest hops found are given, with each sort of end in turn. Rates are from harmonic transition-state theory with quantum modes and no thermal expansion, times Skodje and Truhlar's tunnelling factor for a parabolic barrier. A prefactor is one saddle's rate divided by exp(−barrier/kT), so it includes the zero-point energy, which the barrier leaves out. Every method's rate has r²SCAN's prefactor, in which any other mode within 15 cm⁻¹ of zero counts as 15. The modes are the whole cell's, at the lower cutoff. Structures and charges are r²SCAN's. A way that was still unjoined after a few rounds of NEBs was dropped, unless those put it under every joined hop, in which case more were run. In, Ga and Zn count as bonded to O, F or N within 2.65, 2.35 and 2.5 Å, and to Cl within 0.35 more. Two anions are bonded within 2.1 Å, or 2.3 with Cl. A metal's count of O leaves out an added O₂. Its bond to O is broken or made if it passes that length by 0.15 Å on both sides.", "film's_making": "The film is modelled by 8 cubic, periodic and stoichiometric cells of 168 atoms, with no surface and no hydrogen of their own. A learned potential cooled each from a melt, at 10 K/ps from 1,900 to 700 K, in a swollen box that it then released, which left it less dense, with wider voids. r²SCAN relaxed the cells to zero pressure, though a cube keeps a shear stress of about 1 GPa, and aged them: it put a vacancy (neutral, and +2) or a proton at each O, or a hydride beside each metal atom, relaxed, undid that and relaxed again, and kept any form that was over 0.04 eV lower with no O–O or metal–metal bond. A wider search can still find lower ones. A sputtered or ALD film isn't made so, and its structure may differ.", "known_errors": "At 14 sites of seven such defects in two compositions, r²SCAN's search was repeated with about twice the starts and paths. Two, of F and Cl in an O's place, found lower starts and hadn't ended. Of the others' 14 lowest barriers, eight stayed within 0.05 eV, and six fell, by 3 to 23%, so a lower hop is often missed. Converged again in cells four times as large, in r²SCAN at the lower cutoff, 13 barriers moved by 0.06 eV (root mean square; 4% of their mean), and one of them by about 20%. Another, which moves 26 atoms, didn't converge there. At the same structures, 94 r²SCAN barriers, none of them O₂'s, differed in VASP by 0.05 eV (root mean square; 4% of their mean), and the oxide ion's by 9%. Against the RPA at the same structures, 131 barriers of F, Cl, N₂ and the oxide ion differed by 8% in r²SCAN, 4% in HSE06, 5% in DD-PBE0 and 14% in HISS (root mean squares, over their mean of 1.3 eV). These defects' prefactors weren't tested, and nor was the harmonic approximation.", "lab_check": "We know of no measured barrier or rate that is surely this defect's, so these values are unchecked.", "cell": {"atoms": "In24 Ga24 Zn24 O96", "side_Å": 13.47, "film's_density_g/cm³": 5.24}, "site": "cell 3, site 140, an O that was chosen at random, apart from its cell's others", "charges": [{"charge": "−1", "start": {"it_is": "a chloride ion", "its_anions": [{"atom": "Cl", "its_metals_(and_how_many_O_each_has)": "Zn at 2.39 Å (3 O), In at 2.79 Å (4 O)", "Bader_charge_e": -0.69}]}, "search": "63 relaxations at neighbouring places, 34 NEBs and 35 saddles, some of which may be the same", "hops": [{"hop": "Cl moves to another place", "its_move_Å": 1.82, "its_metals": {"kept": "Zn", "lost": "In", "gained": "Zn"}, "saddles_on_the_way": 2, "film's_change": {"furthest_move": "Cl by 1.82 Å", "move_over_0.5_Å": "1 Cl, 3 O and 1 Zn", "bonds_broken": "1 Ga–O and 2 Zn–O", "bonds_made": "1 In–O and 2 Ga–O"}, "saddle": {"its_unstable_mode_moves_most": "Cl", "its_anions": [{"atom": "Cl", "its_metals_(and_how_many_O_each_has)": "Zn at 2.28 Å (3 O)", "Bader_charge_e": -0.7}], "atoms_within_3.5_Å_of_the_moving_Cl_xyz": "Cl 0.00 0.00 0.00; Zn -0.74 0.47 -2.10; Zn 2.19 -0.51 1.82; O 0.63 -1.68 2.32; Zn 1.75 -2.57 -0.18; O 1.87 0.78 -2.46; O 2.98 -1.20 0.16; O -2.66 0.06 -1.96; O -0.44 2.36 -2.32", "imaginary_wavenumber_cm⁻¹": 59}, "end": {"it_is": "a chloride ion", "its_anions": [{"atom": "Cl", "its_metals_(and_how_many_O_each_has)": "Zn at 2.31 Å (3 O), Zn at 2.36 Å (3 O)", "Bader_charge_e": -0.66}]}, "end_over_the_start_eV": {"r²SCAN": 0.07, "HSE06": -0.06, "DD-PBE0": -0.1, "HISS": -0.16, "HSE06, relaxed": -0.06}, "barrier_eV": {"r²SCAN": 0.23, "HSE06": 0.14, "DD-PBE0": 0.11, "HISS": 0.06, "HSE06, relaxed": 0.14}, "barrier's_range_across_methods": {"eV": 0.17, "percent_of_their_mean": 121}, "zero-point_change_eV": 0.02, "other_saddles_that_slow_it": [{"over_r²SCAN's_highest_eV": {"r²SCAN": -0.05, "HSE06": -0.01, "DD-PBE0": -0.01, "HISS": 0.0}, "imaginary_wavenumber_cm⁻¹": 43, "zero-point_change_eV": 0.01, "prefactor_THz": {"100 °C": 1.9, "250 °C": 2.1, "400 °C": 2.3}}], "rates": {"100 °C": {"prefactor_THz": 2.6, "log10_of_the_rate_per_second": {"r²SCAN": 9.2, "HSE06": 10.2, "DD-PBE0": 10.7, "HSE06, relaxed": 10.2}, "range_in_decades": 1.5}, "250 °C": {"prefactor_THz": 3.0, "log10_of_the_rate_per_second": {"r²SCAN": 10.1, "HSE06": 10.8, "DD-PBE0": 11.1, "HSE06, relaxed": 10.8}, "range_in_decades": 1.0}, "400 °C": {"prefactor_THz": 3.2, "log10_of_the_rate_per_second": {"r²SCAN": 10.6, "HSE06": 11.1, "HSE06, relaxed": 11.1}, "range_in_decades": 0.5}}, "notes": ["No rate is given where the highest saddle counted, with its zero-point energy, is under 2kT, or where it would pass kT/h, as the theory then fails.", "Its rates count the other saddle given too, while the barrier and the prefactor beside them are those of r²SCAN's highest alone. A height over it is from single points at both saddles, as the search left them, with spin tested only at a narrow gap. Relaxed HSE06 takes HSE06's."]}, {"hop": "Cl moves to another place", "its_move_Å": 3.96, "its_metals": {"kept": "In", "lost": "Zn", "gained": "InZn"}, "saddles_on_the_way": 1, "film's_change": {"furthest_move": "Cl by 3.96 Å", "move_over_0.5_Å": "1 Cl, 3 O, 1 Zn and 1 In", "bonds_broken": "1 In–O and 2 Zn–O", "bonds_made": "1 Zn–O"}, "saddle": {"its_unstable_mode_moves_most": "Cl", "its_anions": [{"atom": "Cl", "its_metals_(and_how_many_O_each_has)": "Ga at 2.37 Å (4 O), In at 2.51 Å (4 O), Zn at 2.52 Å (4 O), Ga at 2.65 Å (4 O)", "Bader_charge_e": -0.67}], "atoms_within_3.5_Å_of_the_moving_Cl_xyz": "Cl 0.00 0.00 0.00; Ga -0.55 0.84 -2.15; In 1.32 1.63 1.37; Zn -0.27 -1.33 2.13; Ga -1.37 -2.01 -1.06; O -0.64 -1.01 -2.46; O -1.44 -2.20 0.83; O 0.72 0.22 2.73; O 0.42 2.81 -0.09; O -2.42 0.96 -1.54; O 1.41 1.04 -2.49; O 3.00 0.56 0.50; O 1.51 -2.74 1.32; Zn 1.30 -0.98 -3.01; In 2.98 -1.64 0.46", "imaginary_wavenumber_cm⁻¹": 60}, "end": {"it_is": "a chloride ion", "its_anions": [{"atom": "Cl", "its_metals_(and_how_many_O_each_has)": "In at 2.41 Å (4 O), Zn at 2.49 Å (4 O), In at 2.63 Å (4 O)", "Bader_charge_e": -0.66}]}, "end_over_the_start_eV": {"r²SCAN": 1.76, "HSE06": 1.69, "DD-PBE0": 1.71, "HISS": 1.72}, "barrier_eV": {"r²SCAN": 2.51, "HSE06": 2.49, "DD-PBE0": 2.47, "HISS": 2.53, "HSE06, relaxed": 2.49}, "barrier's_range_across_methods": {"eV": 0.06, "percent_of_their_mean": 2}, "zero-point_change_eV": 0.03, "rates": {"100 °C": {"prefactor_THz": 0.47, "log10_of_the_rate_per_second": {"r²SCAN": -22.2, "HSE06": -22.0, "DD-PBE0": -21.7, "HISS": -22.5, "HSE06, relaxed": -22.0}, "range_in_decades": 0.7}, "250 °C": {"prefactor_THz": 0.54, "log10_of_the_rate_per_second": {"r²SCAN": -12.4, "HSE06": -12.3, "DD-PBE0": -12.1, "HISS": -12.6, "HSE06, relaxed": -12.3}, "range_in_decades": 0.5}, "400 °C": {"prefactor_THz": 0.57, "log10_of_the_rate_per_second": {"r²SCAN": -7.0, "HSE06": -6.9, "DD-PBE0": -6.8, "HISS": -7.2, "HSE06, relaxed": -6.9}, "range_in_decades": 0.4}}, "notes": ["At the end, relaxing in HSE06 led to another structure, with a move of 0.9 Å, so that has no value."]}], "barriers_of_the_other_hops_that_were_found,_in_r²SCAN_at_the_lower_cutoff_eV": [2.59], "notes": ["While its hops were searched, it settled 0.07 eV under the first search's lowest form, in r²SCAN, and they start from there."]}], "note_on_the_runs": "A run of rough relaxations has up to four, with the time of all and the steps of the longest.", "run_times": ["rough r²SCAN relaxations of a search, in our DFT code, 18 runs (169 atoms): 169 to 1,780 s each on 4 vCPUs (AMD EPYC, Intel Xeon).", "rough r²SCAN bands, with their saddles and descents, in our DFT code, 34 runs (169 atoms): 238 to 6,483 s each on 4 vCPUs (AMD EPYC, Intel Xeon).", "r²SCAN saddle search and single point, in our DFT code, 2 runs (169 atoms): 255 to 656 s each on 8 vCPUs (AMD EPYC, Intel Xeon).", "single points in HSE06, DD-PBE0, HISS, with the search for lower states, in our DFT code, 4 runs (169 atoms): 42 to 52 s each on one H100.", "HSE06 saddle search and single point, in our DFT code, 2 runs (169 atoms): 36 to 39 s each on one H100.", "r²SCAN relaxation and single point, in our DFT code, 2 runs (169 atoms): 187 to 217 s each on 8 vCPUs (AMD EPYC).", "HSE06 relaxation and single point, in our DFT code, 2 runs (169 atoms): 28 to 30 s each on one H100.", "the whole cell's rough r²SCAN force constants, by finite differences, in our DFT code, 4 runs (169 atoms): 184 to 273 s each on one H100.", "single points in r²SCAN, HSE06, DD-PBE0, HISS, with the search for lower states, in our DFT code, 2 runs (169 atoms): 45 to 70 s each on one H100."]}